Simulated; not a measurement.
{"formula": "P2Se3", "space_group": "P2_1/c", "property": "band gap", "method": {"name": "HSE06, without phonons or spin–orbit coupling, but for the values that name the coupling", "program": "dft", "known_error": "In our tests on 150 semiconductors to which it gave 1 to 4 eV, HSE06 missed the measured gap by 0.3 eV on average, and was up to about 1 eV too narrow in ionic ones."}, "notes": ["HSE06's band edges were sought on its k-mesh, at points where the ground state's bands lie at or near their edges, and where its own levels pointed to a narrower gap. So a place that symmetry doesn't fix is usually taken from those bands, and is only rough.", "Coordinates of k are in the reciprocal axes of the conventional cell."], "values": {"band_gap_eV": 2.48, "gap_type": "indirect", "valence_top_at": "near k = (0.4, 0.04, 0.05)", "conduction_bottom_at": "near k = (0.09, 0.28, −0.34)", "least_direct_gap_eV": 2.64, "least_direct_gap_at": "near k = (0.1, 0.21, −0.43)", "band_gap_with_spin_orbit_eV": 2.47}, "structure": {"cell": {"a": 4.422, "b": 9.961, "c": 12.255, "beta": 110.57}, "sites": [["P", "4e", 0.0948, 0.1793, 0.4884], ["P", "4e", 0.3672, 0.2015, 0.7689], ["Se", "4e", 0.1653, 0.6272, 0.5941], ["Se", "4e", 0.2782, 0.0997, 0.3477], ["Se", "4e", 0.5197, 0.2065, 0.1239]], "relaxed_in": "r²SCAN+rVV10", "starting_structure": "a guess, made by putting other elements into another crystal's structure, and relaxing or resizing it with learned potentials"}, "ground_state": {"method": "r²SCAN+rVV10", "program": "dft", "energy_above_hull_meV_per_atom": 0, "band_gap_eV": 1.91, "magnetic_order": "none"}, "notes_on_the_results": {"notes": ["The gap with spin–orbit coupling is HSE06's, less the 0.01 eV that the coupling takes from the gap in r²SCAN on this structure.", "The remaining notes are on the crystal's structure and ground state.", "Only estimates put some other structures of this formula higher, so one may still be lower. They rest on stored DFT results in the DFT code's r²SCAN and the DFT code's r²SCAN+rVV10, shifted by a fit to the scale of the DFT code's r²SCAN+rVV10. Only the shift depends on structures that a learned potential relaxed."]}, "run_times": {"this_property": ["HSE06 single point with band energies (20 atoms, 20 k-points, bands at 9 k-points): 53 s on 16 vCPUs (AMD EPYC).", "r²SCAN single point (20 atoms, 20 k-points): 14 s on 4 vCPUs (AMD EPYC).", "r²SCAN single point (20 atoms, 84 k-points): 12 s on 16 vCPUs (AMD EPYC).", "r²SCAN single point with band energies, 3 runs (20 atoms, 20 k-points): from 15 s (bands at 72 k-points) to 20 s (bands at 78 k-points) on 16 vCPUs (AMD EPYC), summing to 50 s.", "r²SCAN+SOC single point with band energies (20 atoms, 20 k-points, with a search for the band edges over many further k-points): 33 s on 16 vCPUs (AMD EPYC).", "Together these used 40 vCPU-minutes.", "Of these, the runs added for a study of the band edges with spin–orbit coupling (methods run: r²SCAN, r²SCAN+SOC) used 26 vCPU-minutes.", "A calculation may also rest on runs that weren't added for it."]}}